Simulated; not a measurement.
{"material": "Fm-3m Al(110) on Fddd Sc₂Te₃(001)", "family": "metals on semiconductors and insulators", "design": {"substrate": "Sc2Te3", "film": "Al", "fit": 1}, "method": "One abrupt interface between two stoichiometric slabs in vacuum, at 0 K, with the film strained to the substrate. Indices are on the axes of each space group's standard setting. Each crystal was relaxed beforehand in r²SCAN+rVV10 in VASP. The learned potential PET-MAD ranked its faces and endings, and with D3 chose the arrangement, and but for magnetic metals and some other magnets set the film's thinning and inner displacements and each slab's far face, which DFT holds as they are. r²SCAN+rVV10 in our DFT code (PAW, 480 eV, dipole correction) relaxed up to 6 Å on each side of the interface, and the same atoms of each slab alone, for up to three pairs of endings. The values are those of the pair with the highest work of separation less the cost of its two cuts, which is the potential's less what the bare slabs gain in DFT. Band edges are those of the unstrained bulk crystals in HSE06, plus any spin–orbit shift from r²SCAN in VASP, lined up by the atoms' potentials in each slab's middle, and followed to the interface along any field there.", "check_against_measurements": {"summary": "The barriers were compared with published measurements on 249 pairs, whatever face was measured and with a pair's two barriers related by its measured gap, and were 0.45 eV off for electrons and 0.53 for holes (root mean square), with the largest misses on wide gaps. Their differences between two substrates under one metal beat predicting none, though for electrons only narrowly without the gaps of over 5 eV, but those between two metals on one substrate didn't: they were 0.44 eV off against 0.38, though 70% of those measured at 0.2 eV or more had the right sign. The works were compared with those of 62 pairs, mostly from liquid drops on ceramics or glass and then raised by 28% (the median by which the solid metals' calculated surface energies exceed their liquids' measured surface tensions), and were 0.76 J/m² too high on average, most of all on nitrides, SiC and diamond, and their differences were worse than predicting none (1.04 against 0.54 J/m²). The dipole is unchecked. Where two metals' barriers were calculated to differ by 0.65 eV or more, the measured difference was typically a third of that, so a ranking of metals is the calculation's, and may not hold in real contacts. The 25 electron barriers that were calculated at 0.6 eV or less, with 1.5 eV or more for holes, were 0.5 eV too low on average. About a fifth of the library was added after this comparison: most of its magnets, ordered alloys and semimetals, every crystal of over 24 atoms, and those with Pr, Nd or a noble gas. Eleven electron barriers with those metals, seven of them Cr's, were then 0.77 eV off, or 0.43 without Cr on BN, which was 2.2 eV too low. Three more were stopped unfinished.", "properties": {"electron barrier": {"bar": "missed, with an error in a change of substrate of 0.63 eV, against a bar of 0.40 and 1.31 for predicting no change", "least_change_taken_as_resolved": "0.65 eV"}, "hole barrier": {"bar": "missed, with an error in a change of substrate of 0.80 eV, against a bar of 0.40 and 1.71 for predicting no change", "least_change_taken_as_resolved": "0.8 eV"}}, "failed": {"a barrier's change between two metals on one substrate": "an error of 0.44 eV, against a bar of 0.40 and 0.38 for predicting no change", "work of separation": "an error in a change of 1.04 J/m², against a bar of 0.45 and 0.54 for predicting no change"}}, "known_limit": "Against measurements of liquid metals on crystals with a gap, this method's works of separation did worse than predicting no change. They are those of ideal, clean faces, and can be many times the measured ones, above all on diamond, SiC and nitrides.", "warnings": ["Nothing tests how far the two crystals would react in time, or whether this interface could be grown. Other faces, endings or oxygen contents can give very different values."], "caution": "Some of these results are doubtful; see the notes after them.", "substrate": {"formula": "Sc2Te3", "space_group": "Fddd", "lattice_lengths_A": [8.261, 11.688, 24.725], "face": "(001)", "cells_in_the_ending": 1, "outer_planes_before_relaxing": "ScTe₂, Sc₂Te₂ at 2.1 Å", "on_the_relaxed_bare_face": "each element's outermost atom lies at a depth of 0.0 Å for Te and 0.5 Å for Sc", "hse06_gap_eV": 0.33, "r2scan_rvv10_gap_without_spin_orbit_coupling_eV": 0.25, "spin_orbit_coupling_included": true, "bare_ionisation_energy_eV": 4.74, "bare_electron_affinity_eV": 4.41}, "film": {"formula": "Al", "space_group": "Fm-3m", "lattice_lengths_A": [3.978, 3.978, 3.978], "face": "(110)", "cells_in_the_ending": 1, "outer_planes_before_relaxing": "Al, Al at 1.4 Å, Al at 2.8 Å", "note": "The lattice lengths are the unstrained crystal's, and the bare levels the strained film's.", "bare_work_function_eV": 4.02}, "fit": "9 cells of Al(110) on 2 of Sc₂Te₃(001), with [1-1-4] along [100], in 96.6 Å² and 161 atoms; the film is strained by −2.1% and −2.1% in the plane and +2.3% along its normal", "values": {"electron_barrier_eV": 0.17, "hole_barrier_eV": 0.16, "work_of_separation_J_per_m2": 0.65, "shortest_distance_across_A": 2.73, "interface_dipole_eV": -0.56}, "standard_errors": {"electron_barrier_eV": 0.2, "hole_barrier_eV": 0.2, "interface_dipole_eV": 0.2}, "definitions": {"electron_barrier_eV": "The substrate's conduction edge less the Fermi level.", "hole_barrier_eV": "The Fermi level less the substrate's valence edge.", "work_of_separation_J_per_m2": "The energy to part the interface into two relaxed slabs, with the film still strained.", "shortest_distance_across_A": "The shortest distance between an atom of the substrate and one of the film.", "interface_dipole_eV": "How far joining raises the film's levels against the substrate's, from where a common vacuum level puts them.", "standard_errors": "Rough allowances for tied endings, a field in a slab, charge in r²SCAN's bands or a semimetal's gap on the k-mesh. They aren't statistical, and leave out the method's own error."}, "search": ["the learned potential PET-MAD, with D3's dispersion, relaxed 32 placings, and has a work of separation of 0.82 J/m² for this one", "Sc₂Te₃ ends, before relaxing and in one cell of its face, in ScTe₂, Sc₂Te₂ at 2.1 Å"], "other_endings": [], "bonding": "shortest distance across 2.73 Å (Al–Te, the film's atom first); contacts within 1.17 times their covalent radii and 0.7 Å of both atoms' shortest: Al–Te 5.2 per nm² at 2.73–2.97 Å, Al–Sc 5.2 per nm² at 2.89–3.17 Å", "structure": {"cell_A": [[-4.768, 6.746, 0.0], [-9.545, -6.746, 0.0], [0.0, 0.0, 50.4]], "symbols": "Te Te Sc Sc Te Te Sc Sc Te Te Te Te Sc Sc Te Te Sc Sc Te Te Te Te Sc Sc Te Te Sc Sc Te Te Te Te Sc Sc Te Te Sc Sc Te Te Te Te Sc Sc Te Te Sc Sc Te Te Te Te Sc Sc Te Te Sc Sc Te Te Te Te Sc Sc Te Te Sc Sc Te Te Te Te Sc Sc Te Te Sc Sc Te Te Al Al Al Al Al Al Al Al Al Al Al Al Al Al Al Al Al Al Al Al Al Al Al Al Al Al Al Al Al Al Al Al Al Al Al Al Al Al Al Al Al Al Al Al Al Al Al Al Al Al Al Al Al Al Al Al Al Al Al Al Al Al Al Al Al Al Al Al Al Al Al Al Al Al Al Al Al Al Al Al Al", "substrate_atoms": 80, "positions_from_the_learned_potential_A": [[-9.68, -1.78, 6.95], [-4.63, 1.78, 6.96], [-11.93, -3.37, 7.5], [-3.58, 0.0, 9.0], [-1.13, 1.58, 9.21], [-13.18, -1.58, 9.21], [-5.96, 3.37, 9.0], [-11.93, -3.37, 11.19], [-4.76, 1.71, 11.12], [-9.55, -1.71, 11.12], [-13.12, -1.69, 13.2], [-1.19, 1.69, 13.2], [-5.96, 3.37, 13.23], [-2.38, 3.37, 15.25], [-9.56, -1.66, 15.26], [-4.75, 1.66, 15.26], [-4.77, 6.75, 15.27], [-5.96, 3.37, 17.29], [-1.19, 1.69, 17.31], [-13.12, -1.69, 17.31], [-4.77, 1.69, 19.38], [-9.54, -1.69, 19.38], [-7.16, 0.0, 19.41], [-8.35, -3.37, 21.43], [-3.56, 5.03, 21.44], [-10.75, -5.03, 21.44], [-10.73, -0.0, 21.45], [-0.0, -0.0, 23.47], [-9.54, -1.69, 23.5], [-4.77, 1.69, 23.5], [-10.73, -5.04, 25.52], [-13.1, -1.7, 25.52], [-10.74, 0.0, 25.61], [-9.52, -6.72, 27.52], [-4.83, 1.76, 27.51], [-9.57, -1.66, 27.78], [-11.91, -3.34, 27.54], [-3.62, -0.02, 29.31], [-3.59, 5.02, 29.65], [-1.23, 1.65, 29.53], [-2.52, -1.78, 6.95], [-11.78, 1.78, 6.96], [-4.77, -3.37, 7.5], [-10.74, 0.0, 9.0], [-8.29, 1.58, 9.21], [-6.03, -1.58, 9.21], [-8.35, -3.37, 9.0], [-4.77, -3.37, 11.19], [-7.15, -5.04, 11.12], [-7.16, 5.04, 11.12], [-5.96, -1.69, 13.2], [-8.35, 1.69, 13.2], [-8.35, -3.37, 13.23], [-4.77, -3.37, 15.25], [-2.4, -1.66, 15.26], [-11.91, 1.66, 15.26], [-7.16, -0.0, 15.27], [-8.35, -3.37, 17.29], [-8.35, 1.69, 17.31], [-5.96, -1.69, 17.31], [-7.16, -5.06, 19.38], [-7.15, 5.06, 19.38], [-0.0, -0.0, 19.41], [-5.96, 3.37, 21.43], [-5.95, -1.71, 21.44], [-8.37, 1.71, 21.44], [-3.58, -0.0, 21.45], [-7.16, 0.0, 23.47], [-2.39, -1.69, 23.5], [-11.93, 1.69, 23.5], [-8.37, 1.69, 25.51], [-5.98, -1.71, 25.52], [-3.58, -0.0, 25.5], [-7.19, -0.02, 27.51], [-11.89, 1.64, 27.8], [-7.1, 4.98, 27.51], [-9.54, 3.33, 27.53], [-10.69, -0.0, 30.02], [-5.99, -1.7, 29.52], [-8.28, 1.75, 29.64], [-9.85, 2.26, 43.45], [-6.94, -2.98, 42.07], [-6.14, -0.73, 40.6], [-6.94, -2.98, 39.19], [-9.85, 2.26, 37.73], [-6.95, -3.0, 36.28], [-9.85, 2.25, 34.88], [-6.94, -2.97, 33.4], [-9.88, 2.25, 32.03], [-7.74, -5.23, 43.45], [-9.59, -3.73, 42.07], [-8.79, -1.48, 40.6], [-9.59, -3.73, 39.19], [-7.74, -5.23, 37.73], [-9.58, -3.72, 36.28], [-7.72, -5.24, 34.83], [-9.58, -3.73, 33.41], [-7.73, -5.23, 32.0], [-8.8, -1.48, 43.45], [-10.65, 0.01, 42.07], [-9.85, 2.26, 40.6], [-10.65, 0.02, 39.19], [-8.79, -1.48, 37.73], [-10.65, 0.02, 36.29], [-8.81, -1.47, 34.84], [-10.65, 0.01, 33.34], [-8.81, -1.49, 31.98], [-0.84, 0.77, 43.45], [-2.7, 2.26, 42.07], [-11.44, -2.23, 40.6], [-2.7, 2.26, 39.19], [-0.84, 0.77, 37.73], [-2.69, 2.26, 36.29], [-0.84, 0.76, 34.92], [-2.72, 2.33, 33.38], [-0.85, 0.8, 32.08], [-11.45, -2.23, 43.45], [-13.3, -0.74, 42.07], [-7.74, -5.23, 40.6], [-13.3, -0.73, 39.19], [-11.45, -2.23, 37.73], [-13.29, -0.73, 36.3], [-11.44, -2.22, 34.88], [-13.31, -0.75, 33.42], [-11.43, -2.24, 32.03], [-3.49, 0.02, 43.45], [-5.35, 1.51, 42.07], [-4.55, 3.76, 40.6], [-5.35, 1.51, 39.19], [-3.49, 0.02, 37.73], [-5.34, 1.52, 36.31], [-3.49, 0.02, 34.89], [-5.36, 1.53, 33.42], [-3.49, 0.02, 32.19], [-4.55, 3.76, 43.45], [-6.41, 5.26, 42.07], [-0.84, 0.77, 40.6], [-6.41, 5.26, 39.19], [-4.55, 3.76, 37.73], [-6.41, 5.26, 36.31], [-4.56, 3.76, 34.91], [-6.39, 5.26, 33.42], [-4.6, 3.8, 32.01], [-6.14, -0.73, 43.45], [-8.0, 0.76, 42.07], [-7.2, 3.01, 40.6], [-8.0, 0.76, 39.19], [-6.14, -0.73, 37.73], [-8.0, 0.76, 36.3], [-6.14, -0.73, 34.91], [-7.98, 0.77, 33.4], [-6.1, -0.75, 32.06], [-7.2, 3.01, 43.45], [-4.29, -2.23, 42.07], [-3.49, 0.02, 40.6], [-4.29, -2.23, 39.19], [-7.2, 3.01, 37.73], [-4.29, -2.23, 36.29], [-7.2, 3.02, 34.9], [-4.27, -2.3, 33.38], [-7.17, 2.97, 32.01]], "relaxed_positions_A": [[-9.68, -1.78, 6.95], [-4.63, 1.78, 6.96], [-11.93, -3.37, 7.5], [-3.58, 0.0, 9.0], [-1.13, 1.58, 9.21], [-13.18, -1.58, 9.21], [-5.96, 3.37, 9.0], [-11.93, -3.37, 11.19], [-4.76, 1.71, 11.12], [-9.55, -1.71, 11.12], [-13.12, -1.69, 13.2], [-1.19, 1.69, 13.2], [-5.96, 3.37, 13.23], [-2.38, 3.37, 15.25], [-9.56, -1.66, 15.26], [-4.75, 1.66, 15.26], [-4.77, 6.75, 15.27], [-5.96, 3.37, 17.29], [-1.19, 1.69, 17.31], [-13.12, -1.69, 17.31], [-4.77, 1.69, 19.38], [-9.54, -1.69, 19.38], [-7.16, 0.0, 19.41], [-8.35, -3.37, 21.43], [-3.56, 5.03, 21.44], [-10.75, -5.03, 21.44], [-10.73, 0.0, 21.45], [0.0, 0.0, 23.47], [-9.54, -1.69, 23.5], [-4.77, 1.69, 23.5], [-10.74, -5.04, 25.51], [-13.1, -1.68, 25.51], [-10.74, -0.0, 25.62], [-9.51, -6.72, 27.52], [-4.83, 1.76, 27.52], [-9.57, -1.67, 27.76], [-11.93, -3.34, 27.53], [-3.6, -0.01, 29.3], [-3.62, 5.03, 29.59], [-1.25, 1.67, 29.54], [-2.52, -1.78, 6.95], [-11.78, 1.78, 6.96], [-4.77, -3.37, 7.5], [-10.74, 0.0, 9.0], [-8.29, 1.58, 9.21], [-6.03, -1.58, 9.21], [-8.35, -3.37, 9.0], [-4.77, -3.37, 11.19], [-7.15, -5.04, 11.12], [-7.16, 5.04, 11.12], [-5.96, -1.69, 13.2], [-8.35, 1.69, 13.2], [-8.35, -3.37, 13.23], [-4.77, -3.37, 15.25], [-2.4, -1.66, 15.26], [-11.91, 1.66, 15.26], [-7.16, 0.0, 15.27], [-8.35, -3.37, 17.29], [-8.35, 1.69, 17.31], [-5.96, -1.69, 17.31], [-7.16, -5.06, 19.38], [-7.15, 5.06, 19.38], [0.0, 0.0, 19.41], [-5.96, 3.37, 21.43], [-5.95, -1.71, 21.44], [-8.37, 1.71, 21.44], [-3.58, 0.0, 21.45], [-7.16, 0.0, 23.47], [-2.39, -1.69, 23.5], [-11.93, 1.69, 23.5], [-8.37, 1.68, 25.5], [-5.96, -1.71, 25.51], [-3.58, -0.0, 25.51], [-7.19, -0.03, 27.52], [-11.89, 1.66, 27.78], [-7.09, 4.98, 27.51], [-9.53, 3.34, 27.52], [-10.7, -0.0, 29.96], [-5.94, -1.7, 29.53], [-8.27, 1.73, 29.58], [-9.85, 2.27, 43.53], [-6.94, -2.98, 42.16], [-6.14, -0.73, 40.68], [-6.94, -2.98, 39.28], [-9.85, 2.27, 37.82], [-6.94, -2.98, 36.37], [-9.85, 2.26, 34.95], [-6.93, -2.98, 33.47], [-9.86, 2.24, 32.04], [-7.74, -5.23, 43.53], [-9.59, -3.73, 42.16], [-8.8, -1.48, 40.68], [-9.59, -3.73, 39.28], [-7.74, -5.23, 37.82], [-9.59, -3.73, 36.37], [-7.73, -5.24, 34.91], [-9.6, -3.72, 33.47], [-7.73, -5.21, 32.01], [-8.8, -1.48, 43.53], [-10.65, 0.02, 42.16], [-9.85, 2.27, 40.68], [-10.65, 0.02, 39.28], [-8.8, -1.48, 37.82], [-10.65, 0.02, 36.37], [-8.8, -1.47, 34.92], [-10.65, 0.02, 33.43], [-8.81, -1.5, 32.0], [-0.84, 0.77, 43.53], [-2.7, 2.27, 42.16], [-11.45, -2.23, 40.68], [-2.7, 2.27, 39.28], [-0.84, 0.77, 37.82], [-2.7, 2.26, 36.39], [-0.84, 0.76, 34.97], [-2.71, 2.32, 33.44], [-0.84, 0.79, 32.09], [-11.45, -2.23, 43.53], [-13.3, -0.73, 42.16], [-7.74, -5.23, 40.68], [-13.3, -0.73, 39.28], [-11.45, -2.23, 37.82], [-13.3, -0.73, 36.39], [-11.45, -2.22, 34.95], [-13.31, -0.74, 33.46], [-11.44, -2.22, 32.04], [-3.49, 0.02, 43.53], [-5.35, 1.52, 42.16], [-4.55, 3.77, 40.68], [-5.35, 1.52, 39.28], [-3.49, 0.02, 37.82], [-5.34, 1.52, 36.4], [-3.49, 0.02, 34.96], [-5.36, 1.53, 33.47], [-3.49, 0.02, 32.19], [-4.55, 3.77, 43.53], [-6.41, 5.26, 42.16], [-0.84, 0.77, 40.68], [-6.41, 5.26, 39.28], [-4.55, 3.77, 37.82], [-6.41, 5.26, 36.4], [-4.56, 3.76, 34.96], [-6.39, 5.26, 33.47], [-4.59, 3.78, 31.99], [-6.15, -0.73, 43.53], [-8.0, 0.77, 42.16], [-7.2, 3.02, 40.68], [-8.0, 0.77, 39.28], [-6.14, -0.73, 37.82], [-8.0, 0.77, 36.39], [-6.15, -0.73, 34.97], [-7.99, 0.77, 33.46], [-6.13, -0.75, 32.08], [-7.2, 3.02, 43.53], [-4.29, -2.23, 42.16], [-3.49, 0.02, 40.68], [-4.29, -2.23, 39.28], [-7.2, 3.02, 37.82], [-4.29, -2.23, 36.39], [-7.2, 3.02, 34.96], [-4.28, -2.28, 33.44], [-7.18, 3.0, 31.99]], "largest_force_eV_per_A": 0.025}, "notes_on_the_results": {"warnings": ["r²SCAN all but closes Sc₂Te₃'s gap, so its edges are less sure.", "The Fermi level has reached r²SCAN's own conduction band, whose carriers hold it back, so the barriers are less sure. The edges are read just behind the relaxed atoms."]}, "run_times": ["structure search with the learned potential PET-MAD and D3 (161 atoms): 215 s on 16 vCPUs (AMD EPYC).", "r²SCAN+rVV10 potentials and edges of a bulk crystal in our DFT code (20 atoms): 26 s on 16 vCPUs (Intel Xeon).", "HSE06 band edges of a bulk crystal in our DFT code (20 atoms): 36 s on 60 vCPUs (AMD EPYC).", "r²SCAN+rVV10 relaxation of a slab in our DFT code, 3 runs (80 to 161 atoms): 72 to 391 s each on 16 vCPUs (AMD EPYC, Intel Xeon).", "r²SCAN+rVV10 single point of a slab in our DFT code, 3 runs (80 to 161 atoms): 42 to 452 s each on 16 vCPUs (AMD EPYC)."]}